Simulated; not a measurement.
{"series": "The wires of PtAl (B20) along [110]", "what_changes": "the diameter, and with it the cross-section's shape and any surplus element", "about": "These values are gathered from the members' own records, and the series may have further members that aren't given here. A pair of members is compared in the methods that have both. The methods disagree on it if two put it in opposite orders, each by more than any stated margin, and it's otherwise too close to tell if one is within that margin. Signs are counted likewise. A percentage is null where the mean size is within the margin. Agreement between methods doesn't show that they're right.", "quantities": [{"quantity": "the ballistic conductance per area along [110], in 1/(fΩ m²)", "methods_and_checks": [{"for": ["0.46 nm, of Al4Pt4", "0.61 nm, of Al7Pt7", "0.80 nm, of Al12Pt12", "0.95 nm, of Al17Pt17", "1.20 nm, of Al27Pt27"], "about": "Plane-wave DFT in VASP, for perfect, free-standing cuts through the crystal, relaxed in r²SCAN in their shortest repeat, and scaled to each other method's lattice. PBEsol+SOC has spin–orbit coupling. Sizes are nominal. The ballistic conductance counts the open channels at 300 K, and isn't a resistivity. It hasn't been checked against measurements."}, {"for": ["1.50 nm, of Al42Pt42"], "about": "Plane-wave DFT in VASP, for perfect, free-standing cuts through the crystal, relaxed in r²SCAN in their shortest repeat, and scaled to each other method's lattice. Sizes are nominal. The ballistic conductance counts the open channels at 300 K, and isn't a resistivity. It hasn't been checked against measurements."}], "members": [{"member": "0.46 nm, of Al4Pt4", "note": "An atom moved by 1.0 Å from the ideal cut, so this has partly rebuilt itself, and may no longer have the named faces or the crystal's packing. In r²SCAN, PBEsol, RPBE and PBEsol+SOC it has a gap, so only thermal carriers conduct, and their number is very unsure, as these functionals usually underestimate gaps. The work function is then counted from within that gap.", "r²SCAN": 0.0033, "PBEsol": 0.0105, "RPBE": 0.0078, "PBEsol+SOC": 0.0475}, {"member": "0.61 nm, of Al7Pt7", "note": "An atom moved by 1.5 Å from the ideal cut, so this has partly rebuilt itself, and may no longer have the named faces or the crystal's packing.", "r²SCAN": 0.621, "PBEsol": 0.636, "RPBE": 0.628, "PBEsol+SOC": 0.54}, {"member": "0.80 nm, of Al12Pt12", "r²SCAN": 0.437, "PBEsol": 0.433, "RPBE": 0.4, "PBEsol+SOC": 0.441}, {"member": "0.95 nm, of Al17Pt17", "note": "An atom moved by 0.7 Å from the ideal cut, so this has partly rebuilt itself, and may no longer have the named faces or the crystal's packing. In r²SCAN, PBEsol and PBEsol+SOC the conductance changes by over half within 0.1 eV of the chemical potential, so a small error in the levels would move it much.", "r²SCAN": 0.159, "PBEsol": 0.159, "RPBE": 0.162, "PBEsol+SOC": 0.141}, {"member": "1.20 nm, of Al27Pt27", "r²SCAN": 0.227, "PBEsol": 0.216, "RPBE": 0.222, "PBEsol+SOC": 0.222}, {"member": "1.50 nm, of Al42Pt42", "note": "It has moments in r²SCAN, unlike the bulk in these runs. r²SCAN tends to overestimate a metal's moments, so they may be too large or spurious. The methods differ by over half on the largest moment, which is part of their spread.", "r²SCAN": 0.201, "PBEsol": 0.19, "RPBE": 0.194}], "agreement": {"margin": 0.006, "all methods": {"on_each_member's_sign": {"agree": 5, "disagree": 0, "too_close_to_tell": 1}, "on_each_pair's_order": {"agree": 15, "disagree": 0}}, "PBEsol against r²SCAN": {"on_each_member's_sign": {"agree": 5, "disagree": 0, "too_close_to_tell": 1}, "on_each_pair's_order": {"agree": 15, "disagree": 0}, "mean_difference": -0.000633, "mean_absolute_difference_as_percent_of_the_mean_size": 2.9, "mean_absolute_difference_in_changes_between_members_as_percent_of_their_mean_size": 4.8}, "RPBE against r²SCAN": {"on_each_member's_sign": {"agree": 5, "disagree": 0, "too_close_to_tell": 1}, "on_each_pair's_order": {"agree": 15, "disagree": 0}, "mean_difference": -0.00575, "mean_absolute_difference_as_percent_of_the_mean_size": 3.9, "mean_absolute_difference_in_changes_between_members_as_percent_of_their_mean_size": 6.6}, "PBEsol+SOC against r²SCAN": {"on_each_member's_sign": {"agree": 4, "disagree": 0, "too_close_to_tell": 1}, "on_each_pair's_order": {"agree": 10, "disagree": 0}, "mean_difference": -0.0112, "mean_absolute_difference_as_percent_of_the_mean_size": 10.5, "mean_absolute_difference_in_changes_between_members_as_percent_of_their_mean_size": 18.0}}}, {"quantity": "the excess energy over the bulk and any surplus element, for the nominal surface, in J/m²", "methods_and_checks": [{"for": ["0.46 nm, of Al4Pt4", "0.61 nm, of Al7Pt7", "0.80 nm, of Al12Pt12", "0.95 nm, of Al17Pt17", "1.20 nm, of Al27Pt27"], "about": "Plane-wave DFT in VASP, for perfect, free-standing cuts through the crystal, relaxed in r²SCAN in their shortest repeat, and scaled to each other method's lattice. PBEsol+SOC has spin–orbit coupling. Sizes are nominal. The ballistic conductance counts the open channels at 300 K, and isn't a resistivity. It hasn't been checked against measurements."}, {"for": ["1.50 nm, of Al42Pt42"], "about": "Plane-wave DFT in VASP, for perfect, free-standing cuts through the crystal, relaxed in r²SCAN in their shortest repeat, and scaled to each other method's lattice. Sizes are nominal. The ballistic conductance counts the open channels at 300 K, and isn't a resistivity. It hasn't been checked against measurements."}], "members": [{"member": "0.46 nm, of Al4Pt4", "note": "An atom moved by 1.0 Å from the ideal cut, so this has partly rebuilt itself, and may no longer have the named faces or the crystal's packing. In r²SCAN, PBEsol, RPBE and PBEsol+SOC it has a gap, so only thermal carriers conduct, and their number is very unsure, as these functionals usually underestimate gaps. The work function is then counted from within that gap.", "r²SCAN": 2.03, "PBEsol": 2.15, "RPBE": 1.6}, {"member": "0.61 nm, of Al7Pt7", "note": "An atom moved by 1.5 Å from the ideal cut, so this has partly rebuilt itself, and may no longer have the named faces or the crystal's packing.", "r²SCAN": 1.89, "PBEsol": 2.03, "RPBE": 1.49}, {"member": "0.80 nm, of Al12Pt12", "r²SCAN": 1.99, "PBEsol": 2.08, "RPBE": 1.6}, {"member": "0.95 nm, of Al17Pt17", "note": "An atom moved by 0.7 Å from the ideal cut, so this has partly rebuilt itself, and may no longer have the named faces or the crystal's packing. In r²SCAN, PBEsol and PBEsol+SOC the conductance changes by over half within 0.1 eV of the chemical potential, so a small error in the levels would move it much.", "r²SCAN": 2.12, "PBEsol": 2.21, "RPBE": 1.71}, {"member": "1.20 nm, of Al27Pt27", "r²SCAN": 2.05, "PBEsol": 2.14, "RPBE": 1.65}, {"member": "1.50 nm, of Al42Pt42", "note": "It has moments in r²SCAN, unlike the bulk in these runs. r²SCAN tends to overestimate a metal's moments, so they may be too large or spurious. The methods differ by over half on the largest moment, which is part of their spread.", "r²SCAN": 2.03, "PBEsol": 2.12, "RPBE": 1.64}], "agreement": {"margin": 0.03, "all methods": {"on_each_member's_sign": {"agree": 6, "disagree": 0}, "on_each_pair's_order": {"agree": 11, "disagree": 0, "too_close_to_tell": 4}}, "PBEsol against r²SCAN": {"on_each_member's_sign": {"agree": 6, "disagree": 0}, "on_each_pair's_order": {"agree": 12, "disagree": 0, "too_close_to_tell": 3}, "mean_difference": 0.103, "mean_absolute_difference_as_percent_of_the_mean_size": 5.1, "mean_absolute_difference_in_changes_between_members_as_percent_of_their_mean_size": 25.6}, "RPBE against r²SCAN": {"on_each_member's_sign": {"agree": 6, "disagree": 0}, "on_each_pair's_order": {"agree": 11, "disagree": 0, "too_close_to_tell": 4}, "mean_difference": -0.403, "mean_absolute_difference_as_percent_of_the_mean_size": 20.0, "mean_absolute_difference_in_changes_between_members_as_percent_of_their_mean_size": 19.5}}}]}